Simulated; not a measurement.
{"formula": "RhPoCl", "space_group": "C2/m", "property": "Bader charges", "method": {"name": "r²SCAN+rVV10, with Bader's analysis of the density", "program": "our DFT code", "known_error": "In our tests on over 100 crystals, our DFT code's and VASP's mean charges of an element differed by 0.01 e in the median, and by about 0.3 e at most, in perchlorates, where our DFT code's match a calculation with all the electrons."}, "notes": ["A Bader charge is not an oxidation state: in a salt it's usually smaller, and in an alloy it also counts how the atoms share the space.", "Our own script averages the atoms' charges, and gives any maximum of the density on a bond between two like atoms of a non-metal or metalloid to those atoms.", "The values leave out spin–orbit coupling.", "The remaining notes are on the crystal's structure and ground state.", "Nearly all the compounds of Po from which the hull is built are copies of like elements' compounds, so a missing competing phase is likelier than usual."], "caution": "The crystal's structure or ground state is in some doubt; see the notes after the results.", "values": {"mean_charges_e": {"Rh": 0.12, "Po": 0.44, "Cl": -0.56}, "mean_basin_volumes_Å3": {"Rh": 17.5, "Po": 30.5, "Cl": 24.5}}, "structure": {"cell": {"a": 13.296, "b": 3.745, "c": 6.741, "beta": 120.2}, "sites": [["Rh", "4i", 0.2505, 0, 0.2408], ["Po", "4i", 0.1285, 0, 0.4548], ["Cl", "4i", 0.368, 0, 0.0421]], "relaxed_in": "r²SCAN+rVV10", "starting_structure": "a guess, made by putting other elements into another crystal's structure, with its cell estimated from like compounds, by learned potentials and a fit to DFT's volumes"}, "ground_state": {"method": "r²SCAN+rVV10", "program": "our DFT code", "energy_above_hull_meV_per_atom": 0, "magnetic_order": "none"}, "notes_on_the_results": {"notes": ["The remaining notes are on the crystal's structure and ground state.", "In our tests on compounds of Rh, Ir, Pd, Pt or Au with oxygen or a halogen, so narrow a gap in r²SCAN+rVV10 was typically 45 to 65% narrower than HSE06's, which may itself be too wide."]}, "run_times": {"this_property": ["Our DFT code, r²SCAN+rVV10 single point with Bader charges (6 atoms, 288 k-points): 16 s on 4 vCPUs (AMD EPYC)."]}}